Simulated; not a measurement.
{"formula": "Y2(SeO3)3", "space_group": "P-1", "property": "Bader charges", "method": {"name": "r²SCAN, with Bader's analysis of the density", "program": "our DFT code", "known_error": "In our tests on over 100 crystals, our DFT code's and VASP's mean charges of an element differed by 0.01 e in the median, and by about 0.3 e at most, in perchlorates, where our DFT code's match a calculation with all the electrons."}, "notes": ["Sites are numbered by element in the order of the structure's list, and are given only where an element's atoms differ by 0.05 e or more.", "A Bader charge is not an oxidation state: in a salt it's usually smaller, and in an alloy it also counts how the atoms share the space.", "Our own script averages the atoms' charges, and gives any maximum of the density on a bond between two like atoms of a non-metal or metalloid to those atoms.", "The remaining notes are on the crystal's structure and ground state.", "The gap in r²SCAN is typically 20 to 30% too narrow, by our tests."], "caution": "The crystal's structure or ground state is in some doubt; see the notes after the results.", "structure": {"cell": {"a": 7.026, "b": 8.078, "c": 8.993, "alpha": 71.35, "beta": 70, "gamma": 66.05}, "sites": [["Y", "2i", 0.1656, 0.2721, 0.4102], ["Y", "2i", 0.2408, 0.7372, 0.798], ["Se", "2i", 0.0739, 0.2245, 0.8014], ["Se", "2i", 0.3529, 0.2501, 0.0345], ["Se", "2i", 0.3876, 0.7605, 0.4129], ["O", "2i", 0.0167, 0.5945, 0.3495], ["O", "2i", 0.0941, 0.2874, 0.15], ["O", "2i", 0.1395, 0.0585, 0.6946], ["O", "2i", 0.1474, 0.7931, 0.0534], ["O", "2i", 0.1575, 0.7496, 0.5605], ["O", "2i", 0.33, 0.4354, 0.8826], ["O", "2i", 0.3433, 0.9867, 0.3459], ["O", "2i", 0.4335, 0.3058, 0.1662], ["O", "2i", 0.4664, 0.2926, 0.448]], "relaxed_in": "r²SCAN", "starting_structure": "a guess, made by putting other elements into another crystal's structure, and relaxing or resizing it with learned potentials"}, "values": {"mean_charges_e": {"Y": 2.34, "Se": 2.09, "O": -1.22}, "charges_of_unlike_sites_e": {"Se1": 2.05, "Se2": 2.1, "Se3": 2.11, "O1": -1.22, "O2": -1.23, "O3": -1.22, "O4": -1.18, "O5": -1.24, "O6": -1.21, "O7": -1.19, "O8": -1.22, "O9": -1.24}, "mean_basin_volumes_Å3": {"Y": 12.4, "Se": 16.1, "O": 15.7}}, "ground_state": {"method": "r²SCAN", "program": "our DFT code", "energy_above_hull_meV_per_atom": 0, "magnetic_order": "none"}, "notes_on_the_results": {"notes": ["The remaining notes are on the crystal's structure and ground state.", "Learned potentials relaxed some other structures of this formula and put them higher, and DFT didn't calculate them, so one may still be lower."]}, "run_times": {"this_property": ["Our DFT code, r²SCAN single point with Bader charges (28 atoms, 100 k-points): 25 s on 16 vCPUs (AMD EPYC)."]}}